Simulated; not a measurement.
{"material": "R-3m Sr₃V₂O₈(01-12) on Fm-3m MgS(100)", "family": "junctions of semiconductors and insulators", "design": {"substrate": "MgS", "film": "Sr3V2O8", "fit": 1}, "method": "One abrupt interface between two stoichiometric slabs in vacuum, at 0 K, with the film strained to the substrate. Indices are on the axes of each space group's standard setting. Each crystal was relaxed beforehand in r²SCAN+rVV10 in VASP. The learned potential PET-MAD ranked its faces and endings, and with D3 chose the arrangement, and but for magnetic metals and some other magnets set the film's thinning and inner displacements and each slab's far face, which DFT holds as they are. r²SCAN+rVV10 in our DFT code (PAW, 480 eV, dipole correction) relaxed up to 6 Å on each side of the interface, and the same atoms of each slab alone, for up to three pairs of endings. The values are those of the pair with the highest work of separation less the cost of its two cuts, which is the potential's less what the bare slabs gain in DFT. Band edges are those of the unstrained bulk crystals in HSE06, plus any spin–orbit shift from r²SCAN in VASP, lined up by the atoms' potentials in each slab's middle, and followed to the interface along any field there.", "check_against_measurements": {"summary": "The valence offsets were compared with published measurements on 103 pairs, whatever face was measured, and the conduction offsets on 40, many of them derived from measured gaps. They were 0.91 and 0.93 eV off (root mean square). Half of the valence offsets were within 0.38 eV, but 19 missed by over 1 eV, and the worst by 3.9 eV. Sorted afterwards, those with a face that is said to be made neutral by a partly filled plane, or with a warning of a field, did no better than predicting no change, and those with a gap of over 6 eV were about 1.2 eV off. The work and the dipole are unchecked. About a fifth of the library was added after this comparison: most of its magnets, ordered alloys and semimetals, every crystal of over 24 atoms, and those with Pr, Nd or a noble gas.", "properties": {"valence offset": {"bar": "missed, with a mean error in a change of 0.92 eV, against a bar of 0.35 and 1.76 for predicting no change", "least_change_taken_as_resolved": "0.95 eV"}, "conduction offset": {"bar": "missed, with a mean error in a change of 0.70 eV, against a bar of 0.35 and 1.42 for predicting no change", "least_change_taken_as_resolved": "0.95 eV"}}}, "known_limit": "Our DFT code often warns that a k-mesh, which is shifted off Γ, lacks the crystal's symmetry. For 107 bulk crystals with that warning, the HSE06 gaps were within 0.1 eV of VASP's. Its effect on the slabs is untested.", "warnings": ["Nothing tests how far the two crystals would react in time, or whether this interface could be grown. Other faces, endings or oxygen contents can give very different values."], "substrate": {"formula": "MgS", "space_group": "Fm-3m", "lattice_lengths_A": [5.18, 5.18, 5.18], "face": "(100)", "cells_in_the_ending": 1, "outer_planes_before_relaxing": "MgS, MgS at 2.6 Å", "on_the_relaxed_bare_face": "each element's outermost atom lies at a depth of 0.0 Å for S and 0.2 Å for Mg", "hse06_gap_eV": 3.83, "r2scan_rvv10_gap_without_spin_orbit_coupling_eV": 3.46, "spin_orbit_coupling_included": false, "bare_ionisation_energy_eV": 6.0, "bare_electron_affinity_eV": 2.16}, "film": {"formula": "Sr3V2O8", "space_group": "R-3m", "lattice_lengths_A": [5.579, 5.579, 20.135], "face": "(01-12)", "cells_in_the_ending": 1, "outer_planes_before_relaxing": "SrO, O at 0.5 Å, V at 1.2 Å, SrO₂ at 1.9 Å", "on_the_relaxed_bare_face": "each element's outermost atom lies at a depth of 0.0 Å for O, 0.6 Å for Sr and 1.2 Å for V", "note": "The lattice lengths are the unstrained crystal's, and the bare levels the strained film's.", "hse06_gap_eV": 5.23, "r2scan_rvv10_gap_without_spin_orbit_coupling_eV": 4.06, "spin_orbit_coupling_included": true, "bare_ionisation_energy_eV": 7.13, "bare_electron_affinity_eV": 1.9}, "fit": "2 cells of Sr₃V₂O₈(01-12) on 6 of MgS(100), with [01-1-1] along [011], in 80.5 Å² and 214 atoms; the film is strained by −1.5% and −1.6% in the plane and +1.6% along its normal", "values": {"valence_offset_eV": -2.65, "conduction_offset_eV": -1.25, "work_of_separation_J_per_m2": 0.84, "shortest_distance_across_A": 2.06, "interface_dipole_eV": -1.51, "alignment": "staggered (type II), with the lower conduction edge in Sr₃V₂O₈ and the higher valence edge in MgS"}, "standard_errors": {}, "definitions": {"valence_offset_eV": "The film's valence edge less the substrate's.", "conduction_offset_eV": "The film's conduction edge less the substrate's.", "work_of_separation_J_per_m2": "The energy to part the interface into two relaxed slabs, with the film still strained.", "shortest_distance_across_A": "The shortest distance between an atom of the substrate and one of the film.", "interface_dipole_eV": "How far joining raises the film's levels against the substrate's, from where a common vacuum level puts them."}, "search": ["the learned potential PET-MAD, with D3's dispersion, relaxed 32 placings, and has a work of separation of 0.92 J/m² for this one", "MgS ends, before relaxing and in one cell of its face, in MgS, MgS at 2.6 Å", "Sr₃V₂O₈ ends, before relaxing and in one cell of its face, in SrO, O at 0.5 Å, V at 1.2 Å, SrO₂ at 1.9 Å"], "other_endings": [], "bonding": "shortest distance across 2.06 Å (O–Mg, the film's atom first); contacts within 1.17 times their covalent radii and 0.7 Å of both atoms' shortest: O–Mg 5.0 per nm² at 2.06–2.11 Å, Sr–S 5.0 per nm² at 2.88–3.34 Å, Sr–Mg 1.2 per nm² at 3.04 Å", "structure": {"cell_A": [[7.326, 0.0, 0.0], [0.0, 10.989, 0.0], [0.0, 0.0, 53.76]], "symbols": "Mg S Mg S Mg S Mg S Mg S Mg S Mg S Mg S Mg S Mg S Mg S Mg S Mg S Mg S Mg S Mg S Mg S Mg S Mg S Mg S Mg S Mg S Mg S Mg S Mg S Mg S Mg S Mg S Mg S Mg S Mg S Mg S Mg S Mg S Mg S Mg S Mg S Mg S Mg S Mg S Mg S Mg S O Sr O V O O Sr O O V O Sr O O Sr O V O O Sr O O V O Sr O O Sr O V O O Sr O O V O Sr O O Sr O V O O Sr O O V O Sr O O Sr O V O O Sr O O V O Sr O O Sr O V O O Sr O O V O Sr O O Sr O V O O Sr O O V O Sr O O Sr O V O O Sr O O V O Sr O O Sr O V O O Sr O O V O Sr O O Sr O V O O Sr O O V O Sr O", "substrate_atoms": 84, "positions_from_the_learned_potential_A": [[3.66, 3.66, 7.21], [1.83, 1.83, 7.02], [1.83, 1.83, 9.63], [7.33, 3.66, 9.71], [0.0, 0.0, 12.28], [1.83, 1.83, 12.28], [1.83, 1.83, 14.87], [3.66, 0.0, 14.87], [0.0, 0.0, 17.46], [1.83, 1.83, 17.46], [1.79, 1.79, 20.02], [7.33, 10.97, 20.09], [0.08, 0.05, 23.0], [1.78, 1.97, 22.52], [3.66, 7.32, 7.21], [1.83, 5.49, 7.02], [1.83, 5.49, 9.63], [7.33, 7.32, 9.71], [0.0, 3.66, 12.28], [1.83, 5.49, 12.28], [1.83, 5.49, 14.87], [3.66, 3.66, 14.87], [0.0, 3.66, 17.46], [1.83, 5.49, 17.46], [1.8, 5.53, 20.08], [7.3, 3.68, 19.96], [7.28, 3.67, 22.42], [1.82, 5.33, 22.66], [3.66, 10.99, 7.21], [1.83, 9.15, 7.02], [1.83, 9.16, 9.63], [7.33, 10.99, 9.71], [0.0, 7.33, 12.28], [1.83, 9.16, 12.28], [1.83, 9.16, 14.87], [3.66, 7.33, 14.87], [0.0, 7.33, 17.46], [1.83, 9.16, 17.46], [1.82, 9.16, 20.19], [0.01, 7.33, 20.12], [0.09, 7.33, 23.08], [1.92, 9.17, 22.75], [7.32, 3.66, 7.21], [5.49, 1.83, 7.02], [5.49, 1.83, 9.63], [3.66, 3.66, 9.71], [3.66, 0.0, 12.28], [5.49, 1.83, 12.28], [5.49, 1.83, 14.87], [7.33, 0.0, 14.87], [3.66, 0.0, 17.46], [5.49, 1.83, 17.46], [5.53, 1.78, 20.08], [3.68, 10.98, 20.07], [3.59, 0.21, 22.65], [5.47, 1.92, 22.7], [7.32, 7.32, 7.21], [5.49, 5.49, 7.02], [5.49, 5.49, 9.63], [3.66, 7.32, 9.71], [3.66, 3.66, 12.28], [5.49, 5.49, 12.28], [5.49, 5.49, 14.87], [7.33, 3.66, 14.87], [3.66, 3.66, 17.46], [5.49, 5.49, 17.46], [5.52, 5.56, 20.09], [3.68, 3.68, 19.86], [3.66, 3.59, 22.17], [5.46, 5.41, 22.77], [7.32, 10.99, 7.21], [5.49, 9.15, 7.02], [5.49, 9.16, 9.63], [3.66, 10.99, 9.71], [3.66, 7.33, 12.28], [5.49, 9.16, 12.28], [5.49, 9.16, 14.87], [7.33, 7.33, 14.87], [3.66, 7.33, 17.46], [5.49, 9.16, 17.46], [5.53, 9.15, 20.2], [3.68, 7.33, 20.1], [3.61, 7.19, 22.72], [5.57, 9.16, 22.85], [3.63, 1.58, 46.74], [2.93, 3.88, 46.14], [6.29, 1.81, 46.0], [4.77, 1.29, 45.52], [1.57, 2.57, 44.57], [1.42, 10.69, 44.66], [6.63, 3.69, 44.36], [4.67, 10.61, 44.99], [4.4, 2.38, 44.21], [1.28, 1.12, 43.73], [7.09, 1.26, 42.99], [2.97, 9.41, 42.74], [2.46, 1.01, 42.49], [5.43, 9.51, 42.16], [4.94, 1.2, 41.89], [0.85, 3.91, 41.65], [6.64, 3.95, 40.94], [3.5, 10.84, 40.25], [3.45, 2.59, 40.28], [1.31, 1.19, 40.1], [6.45, 2.56, 39.97], [6.47, 10.81, 39.94], [3.29, 3.96, 39.28], [1.76, 3.92, 38.57], [5.02, 1.2, 38.34], [4.48, 3.97, 38.05], [0.18, 1.17, 37.75], [6.96, 3.96, 37.46], [2.9, 1.26, 37.25], [1.37, 1.2, 36.52], [5.55, 2.6, 35.83], [5.51, 10.83, 35.86], [3.36, 3.94, 35.68], [1.18, 10.8, 35.54], [1.21, 2.57, 35.52], [5.35, 1.21, 34.86], [3.82, 1.18, 34.14], [7.08, 9.44, 33.91], [6.54, 1.23, 33.62], [2.23, 9.41, 33.32], [1.7, 1.22, 33.04], [4.95, 4.01, 32.83], [3.43, 3.95, 32.09], [0.29, 10.84, 31.4], [0.24, 2.59, 31.43], [5.42, 1.19, 31.26], [3.24, 2.56, 31.12], [3.26, 10.81, 31.09], [0.08, 3.96, 30.43], [5.88, 3.97, 29.71], [1.75, 1.17, 29.5], [1.31, 3.88, 29.2], [4.25, 1.31, 28.9], [3.75, 3.99, 28.67], [6.99, 1.46, 28.25], [5.41, 1.28, 27.63], [1.93, 2.63, 26.02], [2.23, 0.06, 27.08], [0.16, 9.52, 26.81], [5.27, 10.76, 26.87], [5.09, 2.67, 26.68], [1.99, 0.95, 25.63], [0.54, 0.28, 24.99], [4.02, 9.31, 25.29], [3.31, 0.53, 24.64], [3.63, 7.07, 46.74], [2.93, 9.37, 46.14], [6.29, 7.3, 46.0], [4.77, 6.79, 45.52], [1.57, 8.07, 44.57], [1.42, 5.19, 44.66], [6.63, 9.18, 44.36], [4.67, 5.12, 44.99], [4.4, 7.88, 44.21], [1.28, 6.62, 43.73], [7.09, 6.75, 42.99], [2.97, 3.91, 42.74], [2.46, 6.51, 42.49], [5.43, 4.02, 42.16], [4.94, 6.7, 41.89], [0.85, 9.41, 41.65], [6.64, 9.44, 40.94], [3.5, 5.35, 40.25], [3.45, 8.09, 40.28], [1.31, 6.69, 40.1], [6.45, 8.05, 39.97], [6.47, 5.32, 39.94], [3.29, 9.45, 39.28], [1.76, 9.42, 38.57], [5.02, 6.69, 38.34], [4.48, 9.47, 38.05], [0.18, 6.67, 37.75], [6.96, 9.46, 37.46], [2.9, 6.75, 37.25], [1.37, 6.7, 36.52], [5.55, 8.1, 35.83], [5.51, 5.34, 35.86], [3.36, 9.44, 35.68], [1.18, 5.3, 35.54], [1.21, 8.06, 35.52], [5.35, 6.71, 34.86], [3.82, 6.67, 34.14], [7.08, 3.95, 33.91], [6.54, 6.72, 33.62], [2.23, 3.92, 33.32], [1.7, 6.71, 33.04], [4.95, 9.5, 32.83], [3.43, 9.44, 32.09], [0.29, 5.35, 31.4], [0.24, 8.09, 31.43], [5.42, 6.69, 31.26], [3.24, 8.05, 31.12], [3.26, 5.32, 31.09], [0.08, 9.45, 30.43], [5.84, 9.5, 29.79], [1.8, 6.75, 29.51], [1.25, 9.43, 29.18], [4.25, 6.64, 28.9], [3.76, 9.51, 28.65], [7.0, 6.51, 28.47], [5.49, 6.67, 27.72], [2.3, 8.13, 26.97], [2.08, 5.37, 26.71], [0.03, 3.9, 27.08], [5.25, 5.28, 26.76], [5.39, 8.16, 26.92], [2.0, 6.87, 25.86], [0.51, 7.23, 25.11], [3.76, 4.18, 25.18], [3.32, 6.92, 24.76]], "relaxed_positions_A": [[3.66, 3.66, 7.21], [1.83, 1.83, 7.02], [1.83, 1.83, 9.63], [7.33, 3.66, 9.71], [0.0, 0.0, 12.28], [1.83, 1.83, 12.28], [1.83, 1.83, 14.87], [3.66, 0.0, 14.87], [0.0, 0.0, 17.46], [1.83, 1.83, 17.46], [1.79, 1.79, 20.02], [7.32, 10.97, 20.12], [0.08, 0.06, 23.03], [1.78, 1.97, 22.55], [3.66, 7.32, 7.21], [1.83, 5.49, 7.02], [1.83, 5.49, 9.63], [7.33, 7.32, 9.71], [0.0, 3.66, 12.28], [1.83, 5.49, 12.28], [1.83, 5.49, 14.87], [3.66, 3.66, 14.87], [0.0, 3.66, 17.46], [1.83, 5.49, 17.46], [1.8, 5.53, 20.06], [7.29, 3.68, 19.96], [7.27, 3.67, 22.41], [1.82, 5.33, 22.7], [3.66, 10.99, 7.21], [1.83, 9.15, 7.02], [1.83, 9.16, 9.63], [7.33, 10.99, 9.71], [0.0, 7.33, 12.28], [1.83, 9.16, 12.28], [1.83, 9.16, 14.87], [3.66, 7.33, 14.87], [0.0, 7.33, 17.46], [1.83, 9.16, 17.46], [1.82, 9.16, 20.19], [0.01, 7.33, 20.16], [0.09, 7.32, 23.11], [1.93, 9.17, 22.8], [7.32, 3.66, 7.21], [5.49, 1.83, 7.02], [5.49, 1.83, 9.63], [3.66, 3.66, 9.71], [3.66, 0.0, 12.28], [5.49, 1.83, 12.28], [5.49, 1.83, 14.87], [7.33, 0.0, 14.87], [3.66, 0.0, 17.46], [5.49, 1.83, 17.46], [5.53, 1.78, 20.07], [3.68, 10.98, 20.1], [3.59, 0.21, 22.66], [5.47, 1.93, 22.74], [7.32, 7.32, 7.21], [5.49, 5.49, 7.02], [5.49, 5.49, 9.63], [3.66, 7.32, 9.71], [3.66, 3.66, 12.28], [5.49, 5.49, 12.28], [5.49, 5.49, 14.87], [7.33, 3.66, 14.87], [3.66, 3.66, 17.46], [5.49, 5.49, 17.46], [5.52, 5.55, 20.07], [3.68, 3.68, 19.88], [3.65, 3.6, 22.18], [5.46, 5.4, 22.82], [7.32, 10.99, 7.21], [5.49, 9.15, 7.02], [5.49, 9.16, 9.63], [3.66, 10.99, 9.71], [3.66, 7.33, 12.28], [5.49, 9.16, 12.28], [5.49, 9.16, 14.87], [7.33, 7.33, 14.87], [3.66, 7.33, 17.46], [5.49, 9.16, 17.46], [5.53, 9.15, 20.18], [3.68, 7.32, 20.14], [3.61, 7.19, 22.72], [5.58, 9.16, 22.9], [3.61, 1.57, 46.74], [2.91, 3.86, 46.14], [6.27, 1.8, 46.0], [4.75, 1.28, 45.52], [1.56, 2.56, 44.57], [1.4, 10.67, 44.66], [6.61, 3.67, 44.36], [4.66, 10.6, 44.98], [4.38, 2.37, 44.21], [1.27, 1.11, 43.73], [7.07, 1.25, 42.99], [2.96, 9.4, 42.74], [2.45, 1.0, 42.49], [5.41, 9.5, 42.16], [4.92, 1.19, 41.89], [0.83, 3.9, 41.65], [6.63, 3.94, 40.94], [3.48, 10.83, 40.25], [3.43, 2.58, 40.28], [1.29, 1.18, 40.1], [6.43, 2.55, 39.97], [6.46, 10.8, 39.94], [3.27, 3.95, 39.28], [1.74, 3.91, 38.56], [5.01, 1.19, 38.34], [4.47, 3.96, 38.05], [0.16, 1.16, 37.74], [6.95, 3.95, 37.46], [2.88, 1.25, 37.25], [1.36, 1.19, 36.52], [5.54, 2.59, 35.83], [5.49, 10.82, 35.86], [3.35, 3.93, 35.68], [1.16, 10.79, 35.54], [1.19, 2.56, 35.52], [5.33, 1.2, 34.86], [3.8, 1.17, 34.14], [7.06, 9.43, 33.91], [6.52, 1.22, 33.62], [2.22, 9.4, 33.32], [1.68, 1.21, 33.04], [4.94, 4.0, 32.82], [3.41, 3.94, 32.09], [0.27, 10.83, 31.4], [0.22, 2.58, 31.43], [5.4, 1.18, 31.25], [3.22, 2.55, 31.12], [3.24, 10.8, 31.09], [0.06, 3.95, 30.43], [5.85, 3.96, 29.73], [1.74, 1.16, 29.48], [1.28, 3.87, 29.2], [4.24, 1.31, 28.9], [3.74, 3.97, 28.63], [6.97, 1.45, 28.27], [5.4, 1.27, 27.63], [1.97, 2.62, 26.12], [2.23, 0.02, 27.12], [0.15, 9.49, 26.81], [5.27, 10.75, 26.87], [5.09, 2.66, 26.68], [2.0, 0.95, 25.69], [0.54, 0.29, 25.04], [3.99, 9.3, 25.29], [3.3, 0.53, 24.68], [3.61, 7.06, 46.74], [2.91, 9.36, 46.14], [6.27, 7.29, 46.0], [4.75, 6.78, 45.52], [1.56, 8.06, 44.57], [1.4, 5.18, 44.66], [6.61, 9.17, 44.36], [4.66, 5.11, 44.98], [4.38, 7.87, 44.21], [1.27, 6.61, 43.73], [7.07, 6.74, 42.99], [2.96, 3.9, 42.74], [2.45, 6.5, 42.49], [5.41, 4.01, 42.16], [4.92, 6.69, 41.89], [0.83, 9.4, 41.65], [6.63, 9.43, 40.94], [3.48, 5.34, 40.25], [3.43, 8.07, 40.28], [1.29, 6.68, 40.1], [6.43, 8.04, 39.97], [6.46, 5.3, 39.94], [3.27, 9.44, 39.28], [1.74, 9.41, 38.56], [5.01, 6.68, 38.34], [4.47, 9.46, 38.05], [0.16, 6.66, 37.74], [6.95, 9.45, 37.46], [2.88, 6.74, 37.25], [1.36, 6.68, 36.52], [5.54, 8.08, 35.83], [5.49, 5.33, 35.86], [3.35, 9.42, 35.68], [1.16, 5.29, 35.54], [1.19, 8.05, 35.52], [5.33, 6.69, 34.86], [3.8, 6.66, 34.14], [7.06, 3.94, 33.91], [6.52, 6.71, 33.62], [2.22, 3.91, 33.32], [1.68, 6.7, 33.04], [4.94, 9.49, 32.82], [3.41, 9.43, 32.09], [0.27, 5.34, 31.4], [0.22, 8.07, 31.43], [5.4, 6.68, 31.25], [3.22, 8.04, 31.12], [3.24, 5.3, 31.09], [0.06, 9.44, 30.43], [5.83, 9.49, 29.8], [1.8, 6.73, 29.48], [1.23, 9.42, 29.18], [4.23, 6.63, 28.91], [3.75, 9.5, 28.64], [6.97, 6.52, 28.49], [5.47, 6.66, 27.72], [2.3, 8.12, 27.01], [2.1, 5.35, 26.77], [0.03, 3.89, 27.04], [5.24, 5.27, 26.77], [5.37, 8.15, 26.93], [2.01, 6.85, 25.9], [0.51, 7.21, 25.17], [3.76, 4.17, 25.17], [3.31, 6.91, 24.8]], "largest_force_eV_per_A": 0.01}, "run_times": ["structure search with the learned potential PET-MAD and D3 (214 atoms): 632 s on 16 vCPUs (AMD EPYC).", "r²SCAN+rVV10 potentials and edges of a bulk crystal in our DFT code, 2 runs (2 to 13 atoms): 3 to 11 s each on 16 vCPUs (AMD EPYC).", "HSE06 band edges of a bulk crystal in our DFT code, 2 runs (2 to 13 atoms): 4 to 22 s each on 16 vCPUs (AMD EPYC).", "r²SCAN+rVV10 relaxation of a slab in our DFT code, 3 runs (84 to 214 atoms): 41 to 609 s each on 16 vCPUs (AMD EPYC).", "r²SCAN+rVV10 single point of a slab in our DFT code, 3 runs (84 to 214 atoms): 31 to 232 s each on 16 vCPUs (AMD EPYC)."]}